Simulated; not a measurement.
{"property": "local vibrational modes of a defect", "host": "Hf₀.₅Zr₀.₅O₂ in hafnia's polar orthorhombic form, with Hf and Zr in alternate (001) planes", "formula": "HfZrO4", "defect": "C on a site of O paired with N on a site of O", "symbol": "C_O–N_O", "charge": "-1", "space_group_of_the_host": "Pc", "series": ["Local modes of C on a site of O paired with another defect, in Hf₀.₅Zr₀.₅O₂ in hafnia's polar orthorhombic form, with Hf and Zr in alternate (001) planes", "Local modes of C_O–N_O in Hf₀.₅Zr₀.₅O₂ in hafnia's polar orthorhombic form, with Hf and Zr in alternate (001) planes, by charge", "Local modes of C_O–N_O(-1) across hosts"], "method": "Every value is calculated by DFT, and not measured, in the plane-wave PAW program VASP 6.6.1, and is in the meta-GGA r²SCAN unless it's under another method's name. The cell has 96 sites, on the lattice of r²SCAN in our DFT code, with one mean-value k-point, a cutoff of 500 eV and the PAW files C_GW_new, Hf_sv_GW, N_GW_new, O_GW_new and Zr_sv_GW. Its charge has a uniform background, and its forces no correction for that. Each run began with a rough one in PBEsol, from neutral atoms, whose mismatch in charge can set off a BRMIX warning there. The form and spin that it starts from were the lowest at this charge in HSE06, in a search of many sites, shapes and spins in our DFT code, on an earlier build, in which this charge is stable for some Fermi levels. That leaves out states whose carrier spreads into the host's bands. Such a search misses a lower form in about 4% of cases. r²SCAN relaxed that start, and moved each light atom (C#2 and N#1) by ±0.02 Å along three axes. The other force constants began as the perfect supercell's in r²SCAN, with guessed springs for new bonds. Those that a local mode needs were then calculated, by further moves along it, until at least 95% of it lay along calculated moves. That analysis is by our own code. To compare methods, the screened hybrid HSE06 and the GGAs PBEsol and RPBE were each set to relax the defect in that cell, and to move it there along the highest of those modes, up to three (only the highest of a degenerate set), allowing for a small change in their shape. All keep that one lattice. Each method's own would change its values. There is no dispersion term, spin–orbit coupling, temperature or zero-point expansion of the lattice.", "lab_check": "For modes of heavier atoms, r²SCAN passed a check against 45 measured lines in semiconductors, with none in an oxide. It found no mode for one. Its harmonic values of the rest were 2.0% off on average and 9% at worst, and its changes between defects in one host were 8% off, with the right sign in 269 of the 270 that were over 3%. HSE06 was about 2% off, and PBEsol and RPBE 3 to 4% too low. Over both H and heavier atoms, 45 isotope shifts were 4.6% off. Most of the measured lines were read in abstracts, reviews and tables, and no mode in a gap of the host's bands was among them.", "known_error": "In 95 defects in oxides, nitrides and other crystals with wide gaps, a cell of about twice this size changed local modes by 0.5% on average and 2.6% at most, but for one that relaxed otherwise. A 2×2×2 k-mesh changed those of about 120 defects by 0.2% on average and 3% at most. Harder PAW files at 950 eV changed 115 defects' modes by 0.5% on average and 7% at most. Moving every atom changed three defects' by at most 0.2%. A mode near a band's edge can count as local in one cell and not in another, and one can be missed if it's weakly localised, above all in a gap, or if it lies mostly on a displaced neighbour. Under 1,000 cm⁻¹ HSE06's values, which come from its forces, are now and then rough. ", "definitions": "A local mode here lies outside the perfect crystal's phonon bands (over 1% above their top, or in a gap and 2.5% clear of them), and has at least 30% of its kinetic energy on the light atoms and their neighbours. The defect's other atoms may have modes of their own, which are given apart, and only where they were calculated and lie over 2% above the bands. The point group is that of the atoms within about 3 Å of the defect, to 0.05 Å. Modes that it makes degenerate are given as one, at their mean, since the cell's shape and its k-points can split them, and can lower the point group too. Wavenumbers are harmonic unless they're called anharmonic, and are for each element's commonest isotope. Whether a mode shows in infrared absorption or Raman scattering isn't calculated. A light atom's force constants and own wavenumbers are with every other atom held, along its three principal axes, and aren't lines of a spectrum. Its quartiles are those of the wavenumbers among which its kinetic energy along that axis is shared once all atoms move. Inside the host's bands these are rough, since they rest mostly on the perfect crystal's force constants, and are no sharp lines. A small v is a vacancy.", "notes": ["In the search this charge was stable over less than 0.15 eV of Fermi levels in HSE06, so it may not occur in equilibrium."], "structure_in_r²SCAN": {"shape": "One N lies 0.60 Å from a 4-fold site of O, with 1 C at 1.51 Å, 2 Hf at 2.07 to 2.88 Å, 2 Zr at 2.18 Å and 2 O at 2.50 to 2.63 Å. One C lies 0.88 Å from a 3-fold site of O, with 1 N at 1.51 Å, 4 Zr at 2.21 to 2.88 Å, 2 Hf at 2.31 to 2.90 Å and 3 O at 2.53 to 2.74 Å. Those two atoms are 1.51 Å apart.", "point_group": "C1", "atoms_Å": {"N#1": "0.000 0.000 0.000", "C#2": "1.017 0.938 0.615", "Hf#3": "1.141 0.504 -1.653", "Zr#4": "-1.804 0.584 1.073", "Zr#5": "0.830 -1.737 1.031", "Zr#6": "0.735 3.086 1.068", "Zr#7": "3.335 0.449 1.005", "O#8": "-0.486 -0.511 2.397", "O#9": "2.434 -0.935 -0.323", "O#10": "-1.188 2.415 0.400", "Hf#11": "-1.540 -1.895 -1.533", "Hf#12": "1.113 0.500 3.477"}, "largest_force_left_eV/Å": 0.01}, "electrons_in_r²SCAN": {"net_spin_μB": 0, "least_gap_within_one_spin_at_the_k_point_eV": 2.35, "energies_of_other_net_spins_above_it_unrelaxed_eV": {"2 μB": 2.15}}, "top_of_the_host's_phonon_bands_in_r²SCAN": "784 cm⁻¹, from the force constants of a perfect cell of 144 sites. Those lack the long-range field of the longest longitudinal optical waves, which may lie higher, or in a gap. Without that field a gap among the optical bands can also close, and a mode in it then isn't listed.", "local_modes": [{"r²SCAN_wavenumber_cm⁻¹": 844, "degeneracy": 1, "lies": "8% above the host's phonon bands", "motion": "It mainly stretches N#1–C#2.", "shares_of_its_kinetic_energy": {"C#2": 0.56, "N#1": 0.37}, "moves_for_a_longest_of_1": {"N#1": "-0.67 -0.35 0.00", "C#2": "0.40 0.74 0.54", "O#8": "-0.01 0.05 -0.08", "O#9": "0.12 -0.09 -0.06"}, "changes_of_bonds_with_those_moves": {"N#1–C#2": 1.61, "C#2–Zr#6": -0.81, "C#2–Hf#3": 0.67, "C#2–Zr#7": -0.33, "C#2–O#9": 0.68, "C#2–Zr#5": 0.68, "C#2–O#8": 0.19, "C#2–Zr#4": 0.38, "C#2–Hf#12": -0.43, "N#1–Hf#3": 0.47, "N#1–Zr#4": -0.47, "N#1–O#8": -0.29, "N#1–Hf#11": -0.58}, "isotopes_in_r²SCAN": [{"change": "¹³C in place of ¹²C at C#2", "wavenumber_cm⁻¹": 827, "shift_cm⁻¹": -17.3}, {"change": "¹⁵N in place of ¹⁴N at N#1", "wavenumber_cm⁻¹": 834, "shift_cm⁻¹": -9.8}], "by_method_cm⁻¹": {"r²SCAN": 844, "HSE06": 874, "PBEsol": 875, "RPBE": 843}, "methods'_range_as_%_of_their_mean": 3.7}], "light_atoms_in_r²SCAN": [{"atom": "C#2", "neighbours_Å": {"N#1": 1.514, "Zr#6": 2.213, "Hf#3": 2.312, "Zr#7": 2.401, "O#9": 2.529, "O#10": 2.663, "Zr#5": 2.713, "O#8": 2.745, "Zr#4": 2.881, "Hf#12": 2.897}, "principal_axes": [{"axis": "-0.22 -0.80 -0.56", "force_constant_eV/Å²": 23.3, "own_wavenumber_cm⁻¹": 727, "quartiles_cm⁻¹": [560, 840, 840]}, {"axis": "0.93 -0.35 0.13", "force_constant_eV/Å²": 14.1, "own_wavenumber_cm⁻¹": 565, "quartiles_cm⁻¹": [410, 560, 680]}, {"axis": "-0.30 -0.49 0.81", "force_constant_eV/Å²": 8.97, "own_wavenumber_cm⁻¹": 451, "quartiles_cm⁻¹": [340, 450, 520]}]}, {"atom": "N#1", "neighbours_Å": {"C#2": 1.514, "Hf#3": 2.071, "Zr#4": 2.179, "Zr#5": 2.183, "O#8": 2.498, "Hf#11": 2.883}, "principal_axes": [{"axis": "-0.74 -0.19 0.65", "force_constant_eV/Å²": 27.0, "own_wavenumber_cm⁻¹": 724, "quartiles_cm⁻¹": [660, 770, 780]}, {"axis": "-0.66 -0.02 -0.75", "force_constant_eV/Å²": 17.4, "own_wavenumber_cm⁻¹": 581, "quartiles_cm⁻¹": [380, 570, 700]}, {"axis": "-0.15 0.98 0.11", "force_constant_eV/Å²": 13.5, "own_wavenumber_cm⁻¹": 513, "quartiles_cm⁻¹": [400, 520, 580]}]}], "bonds_by_method_Å": {"N#1–C#2": {"r²SCAN": 1.514, "HSE06": 1.509, "PBEsol": 1.49, "RPBE": 1.514}}, "host_crystal": {"primitive_cell_Å": ["0.0000 5.0511 0.0000", "-0.0077 0.0000 5.0781", "5.2654 0.0000 -0.0080"], "supercell_matrices": {"96 sites": [[0, 0, 2], [1, 2, 0], [-2, 0, 1]]}}, "run_times": ["r²SCAN relaxation, force constants and local modes, in VASP, in the small cell (96 atoms): 5,073 s on 16 vCPUs (Intel Xeon).", "HSE06 relaxation and displacements, in VASP, in the small cell (96 atoms): 7,494 s on 32 vCPUs (AMD EPYC).", "PBEsol relaxation and displacements, in VASP, in the small cell (96 atoms): 634 s on 16 vCPUs (AMD EPYC).", "RPBE relaxation and displacements, in VASP, in the small cell (96 atoms): 753 s on 16 vCPUs (AMD EPYC).", "r²SCAN single point at another spin, in VASP, in the small cell (96 atoms): 575 s on 16 vCPUs (Intel Xeon)."]}